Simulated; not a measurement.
{"material": "R-3m MgAl₂Se₄(0001) on Fm-3m BaSe(100)", "family": "junctions of semiconductors and insulators", "design": {"substrate": "BaSe", "film": "MgAl2Se4", "fit": 1}, "method": "One abrupt interface between two stoichiometric slabs in vacuum, at 0 K, with the film strained to the substrate. Indices are on the axes of each space group's standard setting. Each crystal was relaxed beforehand in r²SCAN+rVV10 in VASP. The learned potential PET-MAD ranked its faces and endings, and with D3 chose the arrangement, and but for magnetic metals and some other magnets set the film's thinning and inner displacements and each slab's far face, which DFT holds as they are. r²SCAN+rVV10 in our DFT code (PAW, 480 eV, dipole correction) relaxed up to 6 Å on each side of the interface, and the same atoms of each slab alone, for up to three pairs of endings. The values are those of the pair with the highest work of separation less the cost of its two cuts, which is the potential's less what the bare slabs gain in DFT. Band edges are those of the unstrained bulk crystals in HSE06, plus any spin–orbit shift from r²SCAN in VASP, lined up by the atoms' potentials in each slab's middle, and followed to the interface along any field there.", "check_against_measurements": {"summary": "The valence offsets were compared with published measurements on 103 pairs, whatever face was measured, and the conduction offsets on 40, many of them derived from measured gaps. They were 0.91 and 0.93 eV off (root mean square). Half of the valence offsets were within 0.38 eV, but 19 missed by over 1 eV, and the worst by 3.9 eV. Sorted afterwards, those with a face that is said to be made neutral by a partly filled plane, or with a warning of a field, did no better than predicting no change, and those with a gap of over 6 eV were about 1.2 eV off. The work and the dipole are unchecked. About a fifth of the library was added after this comparison: most of its magnets, ordered alloys and semimetals, every crystal of over 24 atoms, and those with Pr, Nd or a noble gas.", "properties": {"valence offset": {"bar": "missed, with a mean error in a change of 0.92 eV, against a bar of 0.35 and 1.76 for predicting no change", "least_change_taken_as_resolved": "0.95 eV"}, "conduction offset": {"bar": "missed, with a mean error in a change of 0.70 eV, against a bar of 0.35 and 1.42 for predicting no change", "least_change_taken_as_resolved": "0.95 eV"}}}, "known_limit": "Our DFT code often warns that a k-mesh, which is shifted off Γ, lacks the crystal's symmetry. For 107 bulk crystals with that warning, the HSE06 gaps were within 0.1 eV of VASP's. Its effect on the slabs is untested.", "warnings": ["Nothing tests how far the two crystals would react in time, or whether this interface could be grown. Other faces, endings or oxygen contents can give very different values."], "substrate": {"formula": "BaSe", "space_group": "Fm-3m", "lattice_lengths_A": [6.609, 6.609, 6.609], "face": "(100)", "cells_in_the_ending": 1, "outer_planes_before_relaxing": "BaSe, BaSe at 3.3 Å", "on_the_relaxed_bare_face": "each element's outermost atom lies at a depth of 0.0 Å for Se and 0.0 Å for Ba", "hse06_gap_eV": 2.67, "r2scan_rvv10_gap_without_spin_orbit_coupling_eV": 2.31, "spin_orbit_coupling_included": true, "bare_ionisation_energy_eV": 4.77, "bare_electron_affinity_eV": 2.1}, "film": {"formula": "MgAl2Se4", "space_group": "R-3m", "lattice_lengths_A": [3.874, 3.874, 38.571], "face": "(0001)", "cells_in_the_ending": 1, "outer_planes_before_relaxing": "Se, Al at 1.1 Å", "on_the_relaxed_bare_face": "each element's outermost atom lies at a depth of 0.0 Å for Se, 1.1 Å for Al and 4.8 Å for Mg", "note": "The lattice lengths are the unstrained crystal's, and the bare levels the strained film's.", "hse06_gap_eV": 1.96, "r2scan_rvv10_gap_without_spin_orbit_coupling_eV": 1.75, "spin_orbit_coupling_included": true, "bare_ionisation_energy_eV": 5.41, "bare_electron_affinity_eV": 3.45}, "fit": "5 cells of MgAl₂Se₄(0001) on 3 of BaSe(100), with [10-10] along [001], in 65.5 Å² and 106 atoms; the film is strained by +2.4% and −1.5% in the plane and +0.1% along its normal", "values": {"valence_offset_eV": -0.64, "conduction_offset_eV": -1.34, "work_of_separation_J_per_m2": 0.26, "shortest_distance_across_A": 3.8, "interface_dipole_eV": 0.01, "alignment": "staggered (type II), with the lower conduction edge in MgAl₂Se₄ and the higher valence edge in BaSe"}, "standard_errors": {}, "definitions": {"valence_offset_eV": "The film's valence edge less the substrate's.", "conduction_offset_eV": "The film's conduction edge less the substrate's.", "work_of_separation_J_per_m2": "The energy to part the interface into two relaxed slabs, with the film still strained.", "shortest_distance_across_A": "The shortest distance between an atom of the substrate and one of the film.", "interface_dipole_eV": "How far joining raises the film's levels against the substrate's, from where a common vacuum level puts them."}, "search": ["the learned potential PET-MAD, with D3's dispersion, relaxed 32 placings, and has a work of separation of 0.33 J/m² for this one", "BaSe ends, before relaxing and in one cell of its face, in BaSe, BaSe at 3.3 Å", "MgAl₂Se₄ ends, before relaxing and in one cell of its face, in Se, Al at 1.1 Å"], "other_endings": [], "bonding": "shortest distance across 3.80 Å (Se–Ba, the film's atom first); contacts within 1.17 times their covalent radii and 0.7 Å of both atoms' shortest: Se–Ba 4.6 per nm² at 3.80–3.83 Å", "structure": {"cell_A": [[4.673, 4.673, 0.0], [-9.347, 4.673, 0.0], [0.0, 0.0, 56.0]], "symbols": "Ba Se Ba Se Ba Se Ba Se Ba Se Ba Se Ba Se Ba Se Ba Se Ba Se Ba Se Ba Se Ba Se Ba Se Ba Se Ba Se Ba Se Ba Se Se Al Se Mg Se Al Se Se Al Se Mg Se Al Se Se Al Se Mg Se Al Se Se Al Se Mg Se Al Se Se Al Se Mg Se Al Se Se Al Se Mg Se Al Se Se Al Se Mg Se Al Se Se Al Se Mg Se Al Se Se Al Se Mg Se Al Se Se Al Se Mg Se Al Se", "substrate_atoms": 36, "positions_from_the_learned_potential_A": [[-2.33, 7.01, 6.9], [-4.67, 4.68, 6.87], [-4.67, 4.68, 10.13], [-2.34, 7.02, 10.13], [-2.34, 7.01, 13.45], [-4.67, 4.67, 13.45], [-4.67, 4.67, 16.75], [-2.34, 7.01, 16.75], [-2.34, 7.0, 20.07], [-4.67, 4.67, 20.05], [-4.67, 4.66, 23.36], [-2.33, 7.01, 23.28], [2.34, 2.34, 6.9], [0.0, 0.01, 6.87], [0.0, 0.01, 10.13], [2.34, 2.34, 10.13], [2.34, 2.34, 13.45], [0.0, 0.0, 13.45], [0.0, 0.0, 16.75], [-7.01, 7.01, 16.75], [-7.01, 7.0, 20.07], [-4.67, 9.34, 20.05], [-4.67, 9.34, 23.36], [-7.0, 7.01, 23.28], [-2.33, 2.34, 6.9], [0.0, 4.68, 6.87], [0.0, 4.68, 10.13], [-2.34, 2.34, 10.13], [-2.34, 2.34, 13.45], [0.0, 4.67, 13.45], [0.0, 4.67, 16.75], [-2.34, 2.34, 16.75], [-2.34, 2.33, 20.07], [-0.0, 4.67, 20.05], [-0.0, 4.66, 23.35], [-2.35, 2.31, 23.29], [-4.4, 8.59, 49.13], [-2.23, 7.95, 48.08], [-2.32, 7.87, 45.79], [-4.48, 8.52, 44.36], [-7.58, 5.42, 42.93], [-3.87, 6.32, 40.64], [-4.51, 8.49, 39.6], [-7.57, 5.43, 36.26], [-4.47, 8.53, 35.22], [-4.51, 8.49, 32.93], [-3.86, 6.33, 31.5], [-2.28, 7.9, 30.04], [-2.38, 7.79, 27.76], [-3.97, 6.2, 26.72], [-2.53, 2.04, 49.13], [-0.36, 1.41, 48.08], [-0.45, 1.33, 45.79], [-2.61, 1.97, 44.36], [-1.03, 3.55, 42.93], [2.67, 4.45, 40.64], [-2.64, 1.95, 39.6], [-1.03, 3.56, 36.26], [-2.6, 1.99, 35.22], [-2.64, 1.95, 32.93], [2.68, 4.46, 31.5], [-0.41, 1.37, 30.06], [-0.51, 1.27, 27.79], [2.6, 4.38, 26.71], [1.21, 2.98, 49.13], [-5.97, 7.01, 48.08], [-6.06, 6.93, 45.79], [1.13, 2.91, 44.36], [2.71, 4.49, 42.93], [-7.61, 5.39, 40.64], [1.1, 2.88, 39.6], [2.71, 4.5, 36.26], [1.14, 2.92, 35.22], [1.1, 2.88, 32.93], [-7.6, 5.4, 31.5], [-6.03, 6.98, 30.04], [-6.13, 6.86, 27.76], [-7.71, 5.27, 26.72], [-5.34, 4.85, 49.13], [-3.17, 4.21, 48.08], [-3.26, 4.13, 45.79], [-5.42, 4.78, 44.36], [-3.84, 6.36, 42.93], [-4.8, 2.58, 40.64], [-5.44, 4.75, 39.6], [-3.83, 6.37, 36.26], [-5.4, 4.79, 35.22], [-5.44, 4.75, 32.93], [-4.79, 2.6, 31.5], [-3.21, 4.17, 30.06], [-3.3, 4.06, 27.79], [-4.87, 2.49, 26.7], [-1.6, 5.78, 49.13], [0.57, 5.14, 48.08], [0.48, 5.06, 45.79], [-1.68, 5.71, 44.36], [-4.77, 2.62, 42.93], [-1.06, 3.52, 40.64], [-1.7, 5.68, 39.6], [-4.77, 2.63, 36.26], [-1.66, 5.73, 35.22], [-1.7, 5.69, 32.93], [-1.05, 3.53, 31.5], [0.53, 5.11, 30.07], [0.45, 5.02, 27.8], [-1.11, 3.46, 26.73]], "relaxed_positions_A": [[-2.33, 7.01, 6.9], [-4.67, 4.68, 6.87], [-4.67, 4.68, 10.13], [-2.34, 7.02, 10.13], [-2.34, 7.01, 13.45], [-4.67, 4.67, 13.45], [-4.67, 4.67, 16.75], [-2.34, 7.01, 16.75], [-2.33, 7.01, 20.06], [-4.67, 4.67, 20.07], [-4.67, 4.67, 23.31], [-2.33, 7.02, 23.31], [2.34, 2.34, 6.9], [0.0, 0.01, 6.87], [0.0, 0.01, 10.13], [2.34, 2.34, 10.13], [2.34, 2.34, 13.45], [0.0, 0.0, 13.45], [0.0, 0.0, 16.75], [-7.01, 7.01, 16.75], [-7.01, 7.01, 20.06], [-4.67, 9.35, 20.07], [-4.67, 9.34, 23.32], [-7.0, 7.01, 23.31], [-2.33, 2.34, 6.9], [0.0, 4.68, 6.87], [0.0, 4.68, 10.13], [-2.34, 2.34, 10.13], [-2.34, 2.34, 13.45], [0.0, 4.67, 13.45], [0.0, 4.67, 16.75], [-2.34, 2.34, 16.75], [-2.34, 2.33, 20.06], [-0.0, 4.67, 20.07], [-0.0, 4.67, 23.32], [-2.35, 2.32, 23.31], [-4.41, 8.57, 49.12], [-2.25, 7.93, 48.07], [-2.33, 7.85, 45.79], [-4.49, 8.49, 44.36], [-7.59, 5.4, 42.93], [-3.88, 6.3, 40.64], [-4.52, 8.47, 39.59], [-7.58, 5.41, 36.25], [-4.48, 8.51, 35.21], [-4.52, 8.47, 32.92], [-3.87, 6.31, 31.49], [-2.29, 7.88, 30.04], [-2.38, 7.79, 27.75], [-3.97, 6.21, 26.72], [-2.54, 2.02, 49.12], [-0.38, 1.38, 48.07], [-0.46, 1.3, 45.79], [-2.62, 1.95, 44.36], [-1.04, 3.53, 42.93], [2.66, 4.43, 40.64], [-2.65, 1.92, 39.59], [-1.04, 3.54, 36.25], [-2.61, 1.97, 35.21], [-2.65, 1.93, 32.92], [2.67, 4.44, 31.49], [-0.42, 1.35, 30.07], [-0.5, 1.27, 27.79], [2.6, 4.39, 26.72], [1.2, 2.96, 49.12], [-5.98, 6.99, 48.07], [-6.07, 6.91, 45.79], [1.11, 2.89, 44.36], [2.69, 4.47, 42.93], [-7.62, 5.37, 40.64], [1.09, 2.86, 39.59], [2.7, 4.47, 36.25], [1.13, 2.9, 35.21], [1.09, 2.86, 32.92], [-7.61, 5.38, 31.49], [-6.04, 6.96, 30.05], [-6.13, 6.87, 27.76], [-7.71, 5.28, 26.72], [-5.35, 4.83, 49.12], [-3.18, 4.19, 48.07], [-3.27, 4.11, 45.79], [-5.43, 4.76, 44.36], [-3.85, 6.34, 42.93], [-4.82, 2.56, 40.64], [-5.45, 4.73, 39.59], [-3.84, 6.34, 36.25], [-5.42, 4.77, 35.21], [-5.45, 4.73, 32.92], [-4.81, 2.57, 31.49], [-3.22, 4.15, 30.07], [-3.3, 4.07, 27.78], [-4.87, 2.5, 26.72], [-1.61, 5.76, 49.12], [0.56, 5.12, 48.07], [0.47, 5.04, 45.79], [-1.69, 5.69, 44.36], [-4.78, 2.6, 42.93], [-1.08, 3.5, 40.64], [-1.71, 5.66, 39.59], [-4.78, 2.61, 36.25], [-1.68, 5.7, 35.21], [-1.71, 5.66, 32.92], [-1.07, 3.51, 31.49], [0.52, 5.1, 30.08], [0.45, 5.03, 27.8], [-1.11, 3.46, 26.75]], "largest_force_eV_per_A": 0.015}, "run_times": ["structure search with the learned potential PET-MAD and D3 (106 atoms): 87 s on 16 vCPUs (Intel Xeon).", "r²SCAN+rVV10 potentials and edges of a bulk crystal in our DFT code, 2 runs (2 to 7 atoms): 7 to 10 s each on 16 vCPUs (AMD EPYC, Intel Xeon).", "HSE06 band edges of a bulk crystal in our DFT code, 2 runs (2 to 7 atoms): 6 to 10 s each on 16 vCPUs (AMD EPYC).", "r²SCAN+rVV10 relaxation of a slab in our DFT code, 3 runs (36 to 106 atoms): 28 to 384 s each on 16 vCPUs (Intel Xeon).", "r²SCAN+rVV10 single point of a slab in our DFT code, 3 runs (36 to 106 atoms): 23 to 132 s each on 16 vCPUs (Intel Xeon)."]}